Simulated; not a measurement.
{"material": "P6/mmm YSi₂(10-11) on P-3m1 Ge₂Sb₂Te₅(0001)", "family": "metals on semiconductors and insulators", "design": {"substrate": "Ge2Sb2Te5", "film": "YSi2 P6/mmm", "fit": 1}, "method": "One abrupt interface between two stoichiometric slabs in vacuum, at 0 K, with the film strained to the substrate. Indices are on the axes of each space group's standard setting. Each crystal was relaxed beforehand in r²SCAN+rVV10 in VASP. The learned potential PET-MAD ranked its faces and endings, and with D3 chose the arrangement, and but for magnetic metals and some other magnets set the film's thinning and inner displacements and each slab's far face, which DFT holds as they are. r²SCAN+rVV10 in our DFT code (PAW, 480 eV, dipole correction) relaxed up to 6 Å on each side of the interface, and the same atoms of each slab alone, for up to three pairs of endings. The values are those of the pair with the highest work of separation less the cost of its two cuts, which is the potential's less what the bare slabs gain in DFT. Band edges are those of the unstrained bulk crystals in HSE06, plus any spin–orbit shift from r²SCAN in VASP, lined up by the atoms' potentials in each slab's middle, and followed to the interface along any field there.", "check_against_measurements": {"summary": "The barriers were compared with published measurements on 249 pairs, whatever face was measured and with a pair's two barriers related by its measured gap, and were 0.45 eV off for electrons and 0.53 for holes (root mean square), with the largest misses on wide gaps. Their differences between two substrates under one metal beat predicting none, though for electrons only narrowly without the gaps of over 5 eV, but those between two metals on one substrate didn't: they were 0.44 eV off against 0.38, though 70% of those measured at 0.2 eV or more had the right sign. The works were compared with those of 62 pairs, mostly from liquid drops on ceramics or glass and then raised by 28% (the median by which the solid metals' calculated surface energies exceed their liquids' measured surface tensions), and were 0.76 J/m² too high on average, most of all on nitrides, SiC and diamond, and their differences were worse than predicting none (1.04 against 0.54 J/m²). The dipole is unchecked. Where two metals' barriers were calculated to differ by 0.65 eV or more, the measured difference was typically a third of that, so a ranking of metals is the calculation's, and may not hold in real contacts. The 25 electron barriers that were calculated at 0.6 eV or less, with 1.5 eV or more for holes, were 0.5 eV too low on average. About a fifth of the library was added after this comparison: most of its magnets, ordered alloys and semimetals, every crystal of over 24 atoms, and those with Pr, Nd or a noble gas. Eleven electron barriers with those metals, seven of them Cr's, were then 0.77 eV off, or 0.43 without Cr on BN, which was 2.2 eV too low. Three more were stopped unfinished.", "properties": {"electron barrier": {"bar": "missed, with an error in a change of substrate of 0.63 eV, against a bar of 0.40 and 1.31 for predicting no change", "least_change_taken_as_resolved": "0.65 eV"}, "hole barrier": {"bar": "missed, with an error in a change of substrate of 0.80 eV, against a bar of 0.40 and 1.71 for predicting no change", "least_change_taken_as_resolved": "0.8 eV"}}, "failed": {"a barrier's change between two metals on one substrate": "an error of 0.44 eV, against a bar of 0.40 and 0.38 for predicting no change", "work of separation": "an error in a change of 1.04 J/m², against a bar of 0.45 and 0.54 for predicting no change"}}, "known_limit": "Against measurements of liquid metals on crystals with a gap, this method's works of separation did worse than predicting no change. They are those of ideal, clean faces, and can be many times the measured ones, above all on diamond, SiC and nitrides.", "warnings": ["Spin–orbit coupling may close or invert Ge₂Sb₂Te₅'s gap, which these edges don't allow for, so they may be out by a few tenths of an eV.", "Ge₂Sb₂Te₅ is a small ordered cell, which stands for a crystal whose mixed atoms are usually disordered. Its gap and band edges may differ from a random one's by a few tenths of an eV.", "Nothing tests how far the two crystals would react in time, or whether this interface could be grown. Other faces, endings or oxygen contents can give very different values."], "caution": "Some of these results are doubtful; see the notes after them.", "substrate": {"formula": "Ge2Sb2Te5", "space_group": "P-3m1", "lattice_lengths_A": [4.243, 4.243, 17.33], "face": "(0001)", "cells_in_the_ending": 1, "outer_planes_before_relaxing": "Te, Sb at 1.7 Å", "on_the_relaxed_bare_face": "each element's outermost atom lies at a depth of 0.0 Å for Te, 1.7 Å for Sb and 5.4 Å for Ge", "hse06_gap_eV": 0.33, "r2scan_rvv10_gap_without_spin_orbit_coupling_eV": 0.37, "spin_orbit_coupling_included": true, "bare_ionisation_energy_eV": 4.66, "bare_electron_affinity_eV": 4.33}, "film": {"formula": "YSi2", "space_group": "P6/mmm", "lattice_lengths_A": [4.067, 4.067, 3.975], "face": "(10-11)", "cells_in_the_ending": 1, "outer_planes_before_relaxing": "Si, Y at 0.4 Å, Si at 0.9 Å, Si at 2.6 Å", "on_the_relaxed_bare_face": "each element's outermost atom lies at a depth of 0.0 Å for Si and 0.8 Å for Y", "note": "The lattice lengths are the unstrained crystal's, and the bare levels the strained film's.", "bare_work_function_eV": 4.13}, "fit": "6 cells of YSi₂(10-11) on 8 of Ge₂Sb₂Te₅(0001), with [2-1-1-3] along [5-4-10], in 124.7 Å² and 234 atoms; the film is strained by −0.4% and −3.3% in the plane and +2.6% along its normal", "values": {"electron_barrier_eV": -0.11, "hole_barrier_eV": 0.44, "work_of_separation_J_per_m2": 0.53, "shortest_distance_across_A": 3.0, "interface_dipole_eV": -0.09}, "standard_errors": {"electron_barrier_eV": 0.2, "hole_barrier_eV": 0.2, "interface_dipole_eV": 0.2}, "definitions": {"electron_barrier_eV": "The substrate's conduction edge less the Fermi level.", "hole_barrier_eV": "The Fermi level less the substrate's valence edge.", "work_of_separation_J_per_m2": "The energy to part the interface into two relaxed slabs, with the film still strained.", "shortest_distance_across_A": "The shortest distance between an atom of the substrate and one of the film.", "interface_dipole_eV": "How far joining raises the film's levels against the substrate's, from where a common vacuum level puts them.", "standard_errors": "Rough allowances for tied endings, a field in a slab, charge in r²SCAN's bands or a semimetal's gap on the k-mesh. They aren't statistical, and leave out the method's own error."}, "search": ["the learned potential PET-MAD, with D3's dispersion, relaxed 32 placings, and has a work of separation of 0.65 J/m² for this one", "Ge₂Sb₂Te₅ ends, before relaxing and in one cell of its face, in Te, Sb at 1.7 Å", "YSi₂ ends, before relaxing and in one cell of its face, in Si, Y at 0.4 Å, Si at 0.9 Å, Si at 2.6 Å"], "other_endings": [], "bonding": "shortest distance across 3.00 Å (Si–Te, the film's atom first); contacts within 1.17 times their covalent radii and 0.7 Å of both atoms' shortest: Y–Te 4.8 per nm² at 3.22–3.58 Å", "structure": {"cell_A": [[-2.122, 11.024, 0.0], [-10.608, -3.675, 0.0], [0.0, 0.0, 60.48]], "symbols": "Te Sb Te Ge Te Ge Te Sb Te Te Sb Te Ge Te Ge Te Sb Te Te Sb Te Ge Te Ge Te Sb Te Te Sb Te Ge Te Ge Te Sb Te Te Sb Te Ge Te Ge Te Sb Te Te Sb Te Ge Te Ge Te Sb Te Te Sb Te Ge Te Ge Te Sb Te Te Sb Te Ge Te Ge Te Sb Te Te Sb Te Ge Te Ge Te Sb Te Te Sb Te Ge Te Ge Te Sb Te Te Sb Te Ge Te Ge Te Sb Te Te Sb Te Ge Te Ge Te Sb Te Te Sb Te Ge Te Ge Te Sb Te Te Sb Te Ge Te Ge Te Sb Te Te Sb Te Ge Te Ge Te Sb Te Te Sb Te Ge Te Ge Te Sb Te Si Y Si Si Y Si Si Y Si Si Y Si Si Y Si Si Y Si Si Y Si Si Y Si Si Y Si Si Y Si Si Y Si Si Y Si Si Y Si Si Y Si Si Y Si Si Y Si Si Y Si Si Y Si Si Y Si Si Y Si Si Y Si Si Y Si Si Y Si Si Y Si Si Y Si Si Y Si Si Y Si Si Y Si Si Y Si Si Y Si", "substrate_atoms": 144, "positions_from_the_learned_potential_A": [[-6.36, 1.23, 7.31], [-8.48, 0.0, 9.01], [-8.48, 2.45, 11.03], [-6.36, 1.22, 12.69], [-8.49, 0.0, 14.41], [-8.49, 2.45, 16.12], [-6.36, 1.22, 17.78], [-8.49, 0.0, 19.81], [-8.49, 2.45, 21.52], [-6.36, 1.22, 24.63], [-8.49, 0.0, 26.33], [-8.49, 2.45, 28.36], [-6.36, 1.22, 30.02], [-8.49, 0.0, 31.74], [-8.49, 2.45, 33.46], [-6.45, 1.23, 35.28], [-8.46, -0.05, 37.14], [-8.56, 2.37, 38.89], [-8.48, 4.9, 7.31], [-10.6, 3.68, 9.01], [-10.61, 6.13, 11.03], [-8.49, 4.9, 12.69], [-10.61, 3.67, 14.41], [-10.61, 6.12, 16.12], [-8.49, 4.9, 17.78], [-10.61, 3.67, 19.81], [-10.61, 6.12, 21.52], [-8.49, 4.9, 24.63], [-10.61, 3.67, 26.33], [-10.61, 6.12, 28.36], [-8.49, 4.9, 30.02], [-10.61, 3.67, 31.74], [-10.61, 6.12, 33.46], [-8.49, 4.88, 35.18], [-10.61, 3.66, 37.13], [-10.55, 6.29, 38.89], [-2.12, 1.23, 7.31], [-4.24, 0.0, 9.01], [-4.24, 2.45, 11.03], [-2.12, 1.22, 12.69], [-4.24, 0.0, 14.41], [-4.24, 2.45, 16.12], [-2.12, 1.22, 17.78], [-4.24, 0.0, 19.81], [-4.24, 2.45, 21.52], [-2.12, 1.22, 24.63], [-4.24, 0.0, 26.33], [-4.24, 2.45, 28.36], [-2.12, 1.22, 30.02], [-4.24, 0.0, 31.74], [-4.24, 2.45, 33.46], [-2.1, 1.24, 35.15], [-4.2, -0.01, 37.09], [-4.34, 2.32, 38.94], [-4.24, 4.9, 7.31], [-6.36, 3.68, 9.01], [-6.36, 6.13, 11.03], [-4.24, 4.9, 12.69], [-6.36, 3.67, 14.41], [-6.36, 6.12, 16.12], [-4.24, 4.9, 17.78], [-6.36, 3.67, 19.81], [-6.36, 6.12, 21.52], [-4.24, 4.9, 24.63], [-6.36, 3.67, 26.33], [-6.36, 6.12, 28.36], [-4.24, 4.9, 30.02], [-6.36, 3.67, 31.74], [-6.36, 6.12, 33.46], [-4.28, 4.89, 35.23], [-6.37, 3.65, 37.16], [-6.37, 6.25, 38.88], [-6.36, 8.58, 7.31], [-8.48, 7.35, 9.01], [-6.36, -1.22, 11.03], [-6.36, 8.57, 12.69], [-8.49, 7.35, 14.41], [-6.36, -1.22, 16.12], [-6.36, 8.57, 17.78], [-8.49, 7.35, 19.81], [-6.36, -1.22, 21.52], [-6.36, 8.57, 24.63], [-8.49, 7.35, 26.33], [-6.36, -1.22, 28.36], [-6.36, 8.57, 30.02], [-8.49, 7.35, 31.74], [-6.36, -1.22, 33.46], [-6.34, 8.56, 35.08], [-8.47, 7.37, 37.07], [-6.32, -1.24, 38.81], [-8.48, -2.45, 7.31], [-10.6, -3.67, 9.01], [-10.61, -1.22, 11.03], [-8.49, -2.45, 12.69], [0.0, 0.0, 14.41], [-10.61, -1.22, 16.12], [-8.49, -2.45, 17.78], [0.0, 0.0, 19.81], [-10.61, -1.22, 21.52], [-8.49, -2.45, 24.63], [0.0, 0.0, 26.33], [-10.61, -1.22, 28.36], [-8.49, -2.45, 30.02], [0.0, 0.0, 31.74], [-10.61, -1.22, 33.46], [-8.45, -2.45, 35.09], [-10.56, -3.64, 37.08], [-10.76, -1.37, 39.05], [-10.6, 1.23, 7.31], [-2.12, 3.68, 9.01], [-2.12, 6.13, 11.03], [-10.61, 1.22, 12.69], [-2.12, 3.67, 14.41], [-2.12, 6.12, 16.12], [-10.61, 1.22, 17.78], [-2.12, 3.67, 19.81], [-2.12, 6.12, 21.52], [-10.61, 1.22, 24.63], [-2.12, 3.67, 26.33], [-2.12, 6.12, 28.36], [-10.61, 1.22, 30.02], [-2.12, 3.67, 31.74], [-2.12, 6.12, 33.46], [-10.68, 1.24, 35.28], [-2.12, 3.62, 37.18], [-2.17, 6.15, 38.87], [-2.12, 8.58, 7.31], [-4.24, 7.35, 9.01], [-4.24, 9.8, 11.03], [-2.12, 8.57, 12.69], [-4.24, 7.35, 14.41], [-4.24, 9.8, 16.12], [-2.12, 8.57, 17.78], [-4.24, 7.35, 19.81], [-4.24, 9.8, 21.52], [-2.12, 8.57, 24.63], [-4.24, 7.35, 26.33], [-4.24, 9.8, 28.36], [-2.12, 8.57, 30.02], [-4.24, 7.35, 31.74], [-4.24, 9.8, 33.46], [-2.1, 8.56, 35.12], [-4.25, 7.37, 37.09], [-4.15, 9.87, 38.79], [-5.49, -0.3, 53.17], [-7.79, -2.06, 52.39], [-7.29, 0.94, 52.32], [-8.11, 7.75, 50.34], [-5.47, -0.23, 49.93], [-7.8, -2.12, 49.44], [-7.51, -0.54, 47.72], [-8.07, 7.96, 47.25], [-5.44, -0.08, 46.78], [-5.13, 1.48, 45.03], [-7.5, -0.44, 44.64], [-8.06, 8.09, 44.14], [-5.66, -1.47, 42.35], [-6.23, 7.0, 41.98], [-7.44, -0.32, 41.34], [-6.55, 5.22, 53.17], [-8.85, 3.45, 52.39], [-8.35, 6.46, 52.32], [-7.05, 2.24, 50.34], [-6.53, 5.29, 49.93], [-8.86, 3.39, 49.44], [-8.57, 4.97, 47.72], [-7.01, 2.44, 47.25], [-6.5, 5.43, 46.78], [-6.23, 6.98, 45.03], [-8.54, 5.06, 44.61], [-6.94, 2.59, 44.11], [-6.67, 4.03, 42.27], [-5.1, 1.5, 41.94], [-8.51, 5.17, 41.32], [-9.38, 0.32, 53.17], [-1.08, 2.23, 52.39], [-11.18, 1.56, 52.32], [-9.88, -2.66, 50.34], [-9.36, 0.39, 49.93], [-1.08, 2.16, 49.44], [-0.79, 3.74, 47.72], [-9.83, -2.46, 47.25], [-9.33, 0.53, 46.78], [-9.03, 2.1, 45.04], [-0.76, 3.85, 44.63], [-9.81, -2.32, 44.09], [-9.51, -0.82, 42.33], [-10.12, 7.62, 41.94], [-11.28, 0.35, 41.31], [-10.44, 5.83, 53.17], [-2.14, 7.74, 52.39], [-12.24, 7.07, 52.32], [-10.94, 2.85, 50.34], [-10.42, 5.9, 49.93], [-2.14, 7.68, 49.44], [-1.85, 9.26, 47.72], [-10.9, 3.06, 47.25], [-10.39, 6.04, 46.78], [-10.13, 7.59, 45.03], [-1.84, 9.34, 44.62], [-10.85, 3.2, 44.12], [-10.61, 4.66, 42.29], [-8.99, 2.14, 41.97], [-1.84, 9.42, 41.26], [-2.66, 4.6, 53.17], [-4.97, 2.84, 52.39], [-4.46, 5.84, 52.32], [-3.16, 1.63, 50.34], [-2.64, 4.67, 49.93], [-4.97, 2.78, 49.44], [-4.68, 4.36, 47.72], [-3.12, 1.83, 47.25], [-2.61, 4.82, 46.78], [-2.32, 6.38, 45.04], [-4.63, 4.46, 44.6], [-3.05, 1.97, 44.07], [-2.76, 3.45, 42.26], [-1.24, 0.89, 41.89], [-4.59, 4.59, 41.33], [-3.73, 10.12, 53.17], [-6.03, 8.35, 52.39], [-3.4, 0.33, 52.32], [-4.22, 7.14, 50.34], [-3.7, 10.19, 49.93], [-6.03, 8.29, 49.44], [-3.62, -1.16, 47.72], [-4.18, 7.34, 47.25], [-3.67, 10.33, 46.78], [-1.27, 0.85, 45.02], [-3.61, -1.07, 44.63], [-4.15, 7.49, 44.13], [-3.91, 8.95, 42.32], [-2.32, 6.41, 41.98], [-3.61, -1.0, 41.28]], "relaxed_positions_A": [[-6.36, 1.23, 7.31], [-8.48, 0.0, 9.01], [-8.48, 2.45, 11.03], [-6.36, 1.22, 12.69], [-8.49, 0.0, 14.41], [-8.49, 2.45, 16.12], [-6.36, 1.22, 17.78], [-8.49, 0.0, 19.81], [-8.49, 2.45, 21.52], [-6.36, 1.22, 24.63], [-8.49, 0.0, 26.33], [-8.49, 2.45, 28.36], [-6.36, 1.22, 30.02], [-8.49, 0.0, 31.74], [-8.49, 2.45, 33.46], [-6.42, 1.25, 35.18], [-8.44, -0.04, 37.15], [-8.53, 2.4, 38.88], [-8.48, 4.9, 7.31], [-10.6, 3.68, 9.01], [-10.61, 6.13, 11.03], [-8.49, 4.9, 12.69], [-10.61, 3.67, 14.41], [-10.61, 6.12, 16.12], [-8.49, 4.9, 17.78], [-10.61, 3.67, 19.81], [-10.61, 6.12, 21.52], [-8.49, 4.9, 24.63], [-10.61, 3.67, 26.33], [-10.61, 6.12, 28.36], [-8.49, 4.9, 30.02], [-10.61, 3.67, 31.74], [-10.61, 6.12, 33.46], [-8.49, 4.87, 35.13], [-10.61, 3.66, 37.13], [-10.56, 6.28, 38.89], [-2.12, 1.23, 7.31], [-4.24, 0.0, 9.01], [-4.24, 2.45, 11.03], [-2.12, 1.22, 12.69], [-4.24, 0.0, 14.41], [-4.24, 2.45, 16.12], [-2.12, 1.22, 17.78], [-4.24, 0.0, 19.81], [-4.24, 2.45, 21.52], [-2.12, 1.22, 24.63], [-4.24, 0.0, 26.33], [-4.24, 2.45, 28.36], [-2.12, 1.22, 30.02], [-4.24, 0.0, 31.74], [-4.24, 2.45, 33.46], [-2.11, 1.26, 35.11], [-4.19, -0.0, 37.1], [-4.31, 2.34, 38.95], [-4.24, 4.9, 7.31], [-6.36, 3.68, 9.01], [-6.36, 6.13, 11.03], [-4.24, 4.9, 12.69], [-6.36, 3.67, 14.41], [-6.36, 6.12, 16.12], [-4.24, 4.9, 17.78], [-6.36, 3.67, 19.81], [-6.36, 6.12, 21.52], [-4.24, 4.9, 24.63], [-6.36, 3.67, 26.33], [-6.36, 6.12, 28.36], [-4.24, 4.9, 30.02], [-6.36, 3.67, 31.74], [-6.36, 6.12, 33.46], [-4.28, 4.87, 35.18], [-6.34, 3.64, 37.15], [-6.36, 6.23, 38.87], [-6.36, 8.58, 7.31], [-8.48, 7.35, 9.01], [-6.36, -1.22, 11.03], [-6.36, 8.57, 12.69], [-8.49, 7.35, 14.41], [-6.36, -1.22, 16.12], [-6.36, 8.57, 17.78], [-8.49, 7.35, 19.81], [-6.36, -1.22, 21.52], [-6.36, 8.57, 24.63], [-8.49, 7.35, 26.33], [-6.36, -1.22, 28.36], [-6.36, 8.57, 30.02], [-8.49, 7.35, 31.74], [-6.36, -1.22, 33.46], [-6.34, 8.56, 35.05], [-8.46, 7.35, 37.07], [-6.31, -1.25, 38.8], [-8.48, -2.45, 7.31], [-10.6, -3.67, 9.01], [-10.61, -1.22, 11.03], [-8.49, -2.45, 12.69], [0.0, 0.0, 14.41], [-10.61, -1.22, 16.12], [-8.49, -2.45, 17.78], [0.0, 0.0, 19.81], [-10.61, -1.22, 21.52], [-8.49, -2.45, 24.63], [0.0, 0.0, 26.33], [-10.61, -1.22, 28.36], [-8.49, -2.45, 30.02], [0.0, 0.0, 31.74], [-10.61, -1.22, 33.46], [-8.46, -2.44, 35.07], [-10.55, -3.65, 37.08], [-10.67, -1.35, 38.97], [-10.6, 1.23, 7.31], [-2.12, 3.68, 9.01], [-2.12, 6.13, 11.03], [-10.61, 1.22, 12.69], [-2.12, 3.67, 14.41], [-2.12, 6.12, 16.12], [-10.61, 1.22, 17.78], [-2.12, 3.67, 19.81], [-2.12, 6.12, 21.52], [-10.61, 1.22, 24.63], [-2.12, 3.67, 26.33], [-2.12, 6.12, 28.36], [-10.61, 1.22, 30.02], [-2.12, 3.67, 31.74], [-2.12, 6.12, 33.46], [-10.66, 1.24, 35.22], [-2.08, 3.62, 37.19], [-2.15, 6.16, 38.86], [-2.12, 8.58, 7.31], [-4.24, 7.35, 9.01], [-4.24, 9.8, 11.03], [-2.12, 8.57, 12.69], [-4.24, 7.35, 14.41], [-4.24, 9.8, 16.12], [-2.12, 8.57, 17.78], [-4.24, 7.35, 19.81], [-4.24, 9.8, 21.52], [-2.12, 8.57, 24.63], [-4.24, 7.35, 26.33], [-4.24, 9.8, 28.36], [-2.12, 8.57, 30.02], [-4.24, 7.35, 31.74], [-4.24, 9.8, 33.46], [-2.1, 8.55, 35.07], [-4.25, 7.36, 37.09], [-4.18, 9.85, 38.79], [-5.53, -0.27, 53.28], [-7.83, -2.04, 52.5], [-7.32, 0.97, 52.42], [-8.15, 7.77, 50.44], [-5.51, -0.2, 50.03], [-7.84, -2.1, 49.55], [-7.55, -0.52, 47.83], [-8.1, 7.98, 47.35], [-5.48, -0.06, 46.88], [-5.16, 1.49, 45.11], [-7.51, -0.43, 44.71], [-8.06, 8.1, 44.2], [-5.65, -1.47, 42.38], [-6.22, 7.03, 42.07], [-7.43, -0.31, 41.42], [-6.59, 5.24, 53.28], [-8.89, 3.47, 52.5], [-8.38, 6.48, 52.42], [-7.09, 2.26, 50.44], [-6.57, 5.31, 50.03], [-8.9, 3.41, 49.55], [-8.61, 4.99, 47.83], [-7.04, 2.47, 47.35], [-6.54, 5.45, 46.88], [-6.24, 7.0, 45.11], [-8.56, 5.08, 44.68], [-6.97, 2.59, 44.16], [-6.69, 4.04, 42.3], [-5.11, 1.53, 42.04], [-8.52, 5.18, 41.38], [-9.42, 0.34, 53.28], [-1.11, 2.25, 52.5], [-11.21, 1.58, 52.42], [-9.92, -2.64, 50.44], [-9.4, 0.41, 50.03], [-1.12, 2.19, 49.55], [-0.83, 3.77, 47.83], [-9.87, -2.43, 47.35], [-9.37, 0.55, 46.88], [-9.05, 2.11, 45.11], [-0.79, 3.86, 44.7], [-9.82, -2.31, 44.18], [-9.51, -0.85, 42.36], [-10.1, 7.64, 42.07], [-11.3, 0.33, 41.41], [-10.48, 5.85, 53.28], [-2.17, 7.76, 52.5], [-12.27, 7.09, 52.42], [-10.98, 2.87, 50.44], [-10.46, 5.92, 50.03], [-2.18, 7.7, 49.55], [-1.89, 9.28, 47.83], [-10.93, 3.08, 47.35], [-10.43, 6.07, 46.88], [-10.14, 7.61, 45.11], [-1.85, 9.37, 44.68], [-10.87, 3.21, 44.17], [-10.61, 4.65, 42.32], [-9.01, 2.15, 42.06], [-1.83, 9.45, 41.36], [-2.7, 4.63, 53.28], [-5.0, 2.86, 52.5], [-4.5, 5.86, 52.42], [-3.2, 1.65, 50.44], [-2.68, 4.7, 50.03], [-5.01, 2.8, 49.55], [-4.72, 4.38, 47.83], [-3.15, 1.85, 47.35], [-2.65, 4.84, 46.88], [-2.34, 6.4, 45.11], [-4.66, 4.47, 44.68], [-3.09, 1.98, 44.15], [-2.78, 3.44, 42.31], [-1.23, 0.92, 42.05], [-4.6, 4.59, 41.38], [-3.76, 10.14, 53.28], [-6.06, 8.37, 52.5], [-3.43, 0.35, 52.42], [-4.26, 7.16, 50.44], [-3.74, 10.21, 50.03], [-6.07, 8.31, 49.55], [-3.66, -1.13, 47.83], [-4.22, 7.37, 47.35], [-3.71, 10.35, 46.88], [-1.29, 0.87, 45.11], [-3.62, -1.04, 44.7], [-4.16, 7.49, 44.18], [-3.9, 8.94, 42.35], [-2.32, 6.43, 42.07], [-3.59, -0.95, 41.38]], "largest_force_eV_per_A": 0.025}, "notes_on_the_results": {"warnings": ["The Fermi level has reached r²SCAN's own conduction band, whose carriers hold it back, so the barriers are less sure. The edges are read just behind the relaxed atoms.", "A negative barrier's size isn't reliable, since the edges were corrected after the charge had settled, and the k-mesh misses the band's extremum. It means that there is little or no barrier, and that the other is about the gap."]}, "run_times": ["structure search with the learned potential PET-MAD and D3 (234 atoms): 268 s on 16 vCPUs (Intel Xeon).", "r²SCAN+rVV10 potentials and edges of a bulk crystal in our DFT code (9 atoms): 9 s on 16 vCPUs (AMD EPYC).", "HSE06 band edges of a bulk crystal in our DFT code (9 atoms): 17 s on 16 vCPUs (AMD EPYC).", "r²SCAN+rVV10 relaxation of a slab in our DFT code, 3 runs (90 to 234 atoms): 142 to 1,352 s each on 16 vCPUs (Intel Xeon).", "r²SCAN+rVV10 single point of a slab in our DFT code, 2 runs (144 to 234 atoms): 283 to 1,148 s each on 60 vCPUs (AMD EPYC, Intel Xeon).", "r²SCAN+rVV10 single point of a slab in our DFT code (90 atoms): 181 s on 16 vCPUs (Intel Xeon)."]}